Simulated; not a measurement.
{"formula": "La2SiO4(CO3)", "space_group": "P-1", "property": "orbital make-up of the electronic states", "method": {"name": "r²SCAN, with Löwdin's projections of the states", "program": "our DFT code", "known_error": "In our tests on 61 crystals, our DFT code and VASP agreed within 0.05 eV on a centre and 1 point on a share nine times in ten, but another choice of orbitals often changes a share by 10 to 60% of itself, and typically moves a centre by 0.1 eV, or by 0.3 for an early metal's d and 0.7 for a metal's p."}, "notes": ["Our DFT code projects the states on free atoms' orbitals, made orthogonal by Löwdin's method, and our own script averages over energy, so counts and shares are approximate.", "A shell's centre is the mean energy of the middle 80% of its filled states, over all its element's atoms, and its marks are the means around their 10% and 90% points. Its count includes its share of the bonds, so a formally empty shell has one too.", "What a shell has below the lowest energy that is counted, as in the 2s bands of N, O and F, is left out, so its count can be short.", "Energies are from the valence-band top, and states are counted down to −12 eV. A shell may have gaps between its marks, so its centre is a mean and needn't be a level. Weight in a distant band can pull a mark far out, and the centre too.", "The shares of the highest filled and the lowest empty state are means over any states that are degenerate with them. Those within 0.3 eV can differ, since a flatter band nearby can outweigh that state.", "The rest of the states lies in shells that aren't named, such as most elements' outer s, or in no orbital, as between the atoms. Most metals' empty p shells aren't projected on, so their neighbours' counts and shares take in part of that weight.", "The d shell of La is wide enough to take in part of the neighbours' states, so its weight in the filled states can be too high.", "The f shell of La is empty in the free atom, so its count is mixed in from other states, and its weight in the filled states depends much on the projection.", "r²SCAN puts the empty f levels of La too low, so their share of the lowest empty states can be too high.", "The remaining notes are on the crystal's structure and ground state.", "The gap in r²SCAN is typically 20 to 30% too narrow, by our tests."], "structure": {"cell": {"a": 6.751, "b": 6.759, "c": 7.028, "alpha": 94.42, "beta": 117.38, "gamma": 90.76}, "sites": [["La", "2i", 0.2177, 0.361, 0.2888], ["La", "2i", 0.2496, 0.0956, 0.7886], ["Si", "2i", 0.2471, 0.8502, 0.2711], ["C", "2i", 0.3155, 0.5969, 0.7666], ["O", "2i", 0.0141, 0.723, 0.1013], ["O", "2i", 0.1628, 0.0181, 0.3987], ["O", "2i", 0.1735, 0.7255, 0.7531], ["O", "2i", 0.2407, 0.4244, 0.6617], ["O", "2i", 0.3647, 0.9706, 0.1539], ["O", "2i", 0.4036, 0.6916, 0.4278], ["O", "2i", 0.475, 0.3613, 0.1201]], "relaxed_in": "r²SCAN", "starting_structure": "a guess, made by putting other elements into another crystal's structure, and relaxing or resizing it with learned potentials"}, "values": {"filled_shells": {"La 5d": {"electrons_per_atom": 1.1, "centre_eV": -3.11, "lower_mark_eV": -6.5, "upper_mark_eV": -1.1}, "La 4f": {"electrons_per_atom": 0.2, "centre_eV": -2.02, "lower_mark_eV": -5.2, "upper_mark_eV": -0.6}, "Si 3p": {"electrons_per_atom": 0.9, "centre_eV": -3.8, "lower_mark_eV": -4.2, "upper_mark_eV": -2.5}, "C 2p": {"electrons_per_atom": 1.4, "centre_eV": -6.04, "lower_mark_eV": -6.6, "upper_mark_eV": -5.3}, "O 2p": {"electrons_per_atom": 4.8, "centre_eV": -2.51, "lower_mark_eV": -6.1, "upper_mark_eV": -0.6}}, "shares_within_0.3_eV_of_the_valence_band_top_percent": {"O 2p": 95, "La 5d": 2, "La 4f": 1, "the rest": 2}, "shares_within_0.3_eV_of_the_conduction_band_bottom_percent": {"La 4f": 77, "La 5d": 15, "C 2p": 4, "O 2p": 3, "the rest": 2}, "shares_of_the_highest_filled_state_percent": {"O 2p": 96, "La 5d": 1, "La 4f": 1, "the rest": 2}, "shares_of_the_lowest_empty_state_percent": {"La 4f": 54, "La 5d": 38, "O 2p": 3, "C 2p": 3, "the rest": 2}}, "ground_state": {"method": "r²SCAN", "program": "our DFT code", "energy_above_hull_meV_per_atom": 0, "magnetic_order": "none"}, "run_times": {"this_property": ["Our DFT code, r²SCAN single point with density of states (22 atoms, 80 k-points, 810-point k-mesh for the density of states): 88 s on 16 vCPUs (AMD EPYC)."]}}